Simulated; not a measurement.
{"material": "Fm-3m SnF₃(111) on R-3m SrCN₂(01-12)", "family": "junctions of semiconductors and insulators", "design": {"substrate": "SrCN2", "film": "SnF3", "fit": 1}, "method": "One abrupt interface between two stoichiometric slabs in vacuum, at 0 K, with the film strained to the substrate. Indices are on the axes of each space group's standard setting. Each crystal was relaxed beforehand in r²SCAN+rVV10 in VASP. The learned potential PET-MAD ranked its faces and endings, and with D3 chose the arrangement, and but for magnetic metals and some other magnets set the film's thinning and inner displacements and each slab's far face, which DFT holds as they are. r²SCAN+rVV10 in our DFT code (PAW, 480 eV, dipole correction) relaxed up to 6 Å on each side of the interface, and the same atoms of each slab alone, for up to three pairs of endings. The values are those of the pair with the highest work of separation less the cost of its two cuts, which is the potential's less what the bare slabs gain in DFT. Band edges are those of the unstrained bulk crystals in HSE06, plus any spin–orbit shift from r²SCAN in VASP, lined up by the atoms' potentials in each slab's middle, and followed to the interface along any field there.", "check_against_measurements": {"summary": "The valence offsets were compared with published measurements on 103 pairs, whatever face was measured, and the conduction offsets on 40, many of them derived from measured gaps. They were 0.91 and 0.93 eV off (root mean square). Half of the valence offsets were within 0.38 eV, but 19 missed by over 1 eV, and the worst by 3.9 eV. Sorted afterwards, those with a face that is said to be made neutral by a partly filled plane, or with a warning of a field, did no better than predicting no change, and those with a gap of over 6 eV were about 1.2 eV off. The work and the dipole are unchecked. About a fifth of the library was added after this comparison: most of its magnets, ordered alloys and semimetals, every crystal of over 24 atoms, and those with Pr, Nd or a noble gas.", "properties": {"valence offset": {"bar": "missed, with a mean error in a change of 0.92 eV, against a bar of 0.35 and 1.76 for predicting no change", "least_change_taken_as_resolved": "0.95 eV"}, "conduction offset": {"bar": "missed, with a mean error in a change of 0.70 eV, against a bar of 0.35 and 1.42 for predicting no change", "least_change_taken_as_resolved": "0.95 eV"}}}, "known_limit": "Our DFT code often warns that a k-mesh, which is shifted off Γ, lacks the crystal's symmetry. For 107 bulk crystals with that warning, the HSE06 gaps were within 0.1 eV of VASP's. Its effect on the slabs is untested.", "warnings": ["Nothing tests how far the two crystals would react in time, or whether this interface could be grown. Other faces, endings or oxygen contents can give very different values."], "caution": "Some of these results are doubtful; see the notes after them.", "substrate": {"formula": "SrCN2", "space_group": "R-3m", "lattice_lengths_A": [3.952, 3.952, 15.122], "face": "(01-12)", "cells_in_the_ending": 1, "outer_planes_before_relaxing": "N, SrC at 0.5 Å, N at 1.0 Å", "on_the_relaxed_bare_face": "each element's outermost atom lies at a depth of 0.0 Å for N, 0.4 Å for C and 0.4 Å for Sr", "hse06_gap_eV": 4.41, "r2scan_rvv10_gap_without_spin_orbit_coupling_eV": 3.46, "spin_orbit_coupling_included": true, "bare_ionisation_energy_eV": 5.08, "bare_electron_affinity_eV": 0.67}, "film": {"formula": "SnF3", "space_group": "Fm-3m", "lattice_lengths_A": [8.683, 8.683, 8.683], "face": "(111)", "cells_in_the_ending": 2, "outer_planes_before_relaxing": "Sn, F₆ at 1.4 Å, Sn₂ at 2.5 Å", "on_the_relaxed_bare_face": "each element's outermost atom lies at a depth of 0.0 Å for F and 0.1 Å for Sn", "note": "The lattice lengths are the unstrained crystal's, and the bare levels the strained film's.", "hse06_gap_eV": 3.97, "r2scan_rvv10_gap_without_spin_orbit_coupling_eV": 3.2, "spin_orbit_coupling_included": true, "bare_ionisation_energy_eV": 7.42, "bare_electron_affinity_eV": 3.45}, "fit": "4 cells of SnF₃(111) on 6 of SrCN₂(01-12), with [11-2] along [01-1-1], in 131.2 Å² and 272 atoms; the film is strained by +4.1% and −3.4% in the plane and −0.2% along its normal", "values": {"valence_offset_eV": -1.98, "conduction_offset_eV": -2.42, "work_of_separation_J_per_m2": 0.71, "shortest_distance_across_A": 2.13, "interface_dipole_eV": 0.35, "alignment": "staggered (type II), with the lower conduction edge in SnF₃ and the higher valence edge in SrCN₂"}, "standard_errors": {}, "definitions": {"valence_offset_eV": "The film's valence edge less the substrate's.", "conduction_offset_eV": "The film's conduction edge less the substrate's.", "work_of_separation_J_per_m2": "The energy to part the interface into two relaxed slabs, with the film still strained.", "shortest_distance_across_A": "The shortest distance between an atom of the substrate and one of the film.", "interface_dipole_eV": "How far joining raises the film's levels against the substrate's, from where a common vacuum level puts them."}, "search": ["the learned potential PET-MAD, with D3's dispersion, relaxed 32 placings, and has a work of separation of 0.72 J/m² for this one", "SrCN₂ ends, before relaxing and in one cell of its face, in N, SrC at 0.5 Å, N at 1.0 Å", "SnF₃(111) is made neutral by a partly filled outer plane, and ends, before relaxing and in 2 cells of its face, in Sn, F₆ at 1.4 Å, Sn₂ at 2.5 Å"], "other_endings": [], "bonding": "shortest distance across 2.13 Å (Sn–N, the film's atom first); contacts within 1.17 times their covalent radii and 0.7 Å of both atoms' shortest: Sn–N 2.3 per nm² at 2.13–2.23 Å, F–Sr 9.1 per nm² at 2.55–2.88 Å", "structure": {"cell_A": [[0.0, 11.066, 0.0], [-11.857, 0.0, 0.0], [0.0, 0.0, 50.4]], "symbols": "N Sr C N N Sr C N N Sr C N N Sr C N N Sr C N N Sr C N N Sr C N N Sr C N N Sr C N N Sr C N N Sr C N N Sr C N N Sr C N N Sr C N N Sr C N N Sr C N N Sr C N N Sr C N N Sr C N N Sr C N N Sr C N N Sr C N N Sr C N N Sr C N N Sr C N N Sr C N N Sr C N N Sr C N N Sr C N N Sr C N N Sr C N N Sr C N N Sr C N N Sr C N N Sr C N N Sr C N Sn F F F F F F Sn Sn F F F F F F Sn Sn F F F F F F Sn Sn F F F F F F Sn Sn F F F F F F Sn Sn F F F F F F Sn Sn F F F F F F Sn Sn F F F F F F Sn Sn F F F F F F Sn Sn F F F F F F Sn Sn F F F F F F Sn Sn F F F F F F Sn Sn F F F F F F Sn Sn F F F F F F Sn Sn F F F F F F Sn Sn F F F F F F Sn", "substrate_atoms": 144, "positions_from_the_learned_potential_A": [[-3.95, 2.3, 7.46], [-5.93, 3.84, 7.85], [-7.9, 1.14, 7.81], [-7.9, 11.02, 8.19], [-5.93, 3.76, 10.42], [-7.9, 5.4, 10.85], [-5.93, 2.62, 10.89], [-5.93, 1.5, 11.37], [-3.95, 5.19, 13.49], [-5.93, 1.3, 14.0], [-7.9, 4.07, 14.0], [-7.9, 2.94, 14.5], [-5.93, 1.07, 16.6], [-7.9, 2.71, 17.11], [-5.93, 5.48, 17.11], [-5.93, 4.35, 17.62], [-3.96, 2.46, 19.72], [-5.93, 4.13, 20.27], [-7.89, 1.35, 20.28], [-7.87, 0.25, 20.83], [-5.95, 3.75, 22.86], [-7.82, 10.7, 23.39], [-6.14, 2.73, 23.48], [-6.33, 1.7, 24.15], [-3.95, 7.83, 7.46], [-5.93, 9.38, 7.85], [-7.9, 6.67, 7.81], [-7.9, 5.49, 8.19], [-5.93, 9.29, 10.42], [-7.9, 10.93, 10.85], [-5.93, 8.16, 10.89], [-5.93, 7.03, 11.37], [-3.95, 10.72, 13.49], [-5.93, 6.83, 14.0], [-7.9, 9.6, 14.0], [-7.9, 8.48, 14.5], [-5.93, 6.6, 16.6], [-7.9, 8.24, 17.11], [-5.93, 11.01, 17.11], [-5.93, 9.89, 17.62], [-3.92, 8.02, 19.76], [-5.85, 9.74, 20.24], [-7.89, 6.9, 20.27], [-7.91, 5.77, 20.74], [-5.71, 9.49, 22.75], [-7.9, 5.69, 23.44], [-5.78, 8.28, 23.0], [-5.87, 7.09, 23.22], [-11.85, 2.3, 7.46], [-1.97, 3.84, 7.85], [-3.95, 1.14, 7.81], [-3.95, 11.02, 8.19], [-1.98, 3.76, 10.42], [-3.95, 5.4, 10.85], [-1.98, 2.62, 10.89], [-1.98, 1.5, 11.37], [-0.0, 5.19, 13.49], [-1.98, 1.3, 14.0], [-3.95, 4.07, 14.0], [-3.95, 2.94, 14.5], [-1.98, 1.07, 16.6], [-3.95, 2.71, 17.11], [-1.98, 5.48, 17.11], [-1.98, 4.35, 17.62], [-0.01, 2.49, 19.69], [-2.0, 4.16, 20.16], [-3.93, 1.41, 20.36], [-3.9, 0.35, 20.99], [-1.99, 3.84, 22.7], [-3.95, 10.95, 23.78], [-1.9, 2.84, 23.37], [-1.8, 1.84, 24.11], [-11.85, 7.83, 7.46], [-1.97, 9.38, 7.85], [-3.95, 6.67, 7.81], [-3.95, 5.49, 8.19], [-1.98, 9.29, 10.42], [-3.95, 10.93, 10.85], [-1.98, 8.16, 10.89], [-1.98, 7.03, 11.37], [-0.0, 10.72, 13.49], [-1.98, 6.83, 14.0], [-3.95, 9.6, 14.0], [-3.95, 8.48, 14.5], [-1.98, 6.6, 16.6], [-3.95, 8.24, 17.11], [-1.98, 11.01, 17.11], [-1.98, 9.89, 17.62], [-11.86, 8.05, 19.74], [-1.97, 9.72, 20.34], [-3.94, 6.89, 20.25], [-3.96, 5.76, 20.73], [-1.87, 9.58, 22.92], [-3.96, 5.56, 23.42], [-1.93, 8.37, 23.17], [-1.99, 7.17, 23.38], [-7.9, 2.3, 7.46], [-9.88, 3.84, 7.85], [-11.85, 1.14, 7.81], [-11.85, 11.02, 8.19], [-9.88, 3.76, 10.42], [-11.86, 5.4, 10.85], [-9.88, 2.62, 10.89], [-9.88, 1.5, 11.37], [-7.9, 5.19, 13.49], [-9.88, 1.3, 14.0], [0.0, 4.07, 14.0], [-11.86, 2.94, 14.5], [-9.88, 1.07, 16.6], [0.0, 2.71, 17.11], [-9.88, 5.48, 17.11], [-9.88, 4.35, 17.62], [-7.91, 2.45, 19.72], [-9.87, 4.14, 20.22], [-11.84, 1.41, 20.27], [-11.82, 0.32, 20.85], [-9.94, 3.74, 22.77], [-11.77, 0.06, 23.45], [-9.67, 2.75, 23.42], [-9.4, 1.73, 24.09], [-7.9, 7.83, 7.46], [-9.88, 9.38, 7.85], [-11.85, 6.67, 7.81], [-11.85, 5.49, 8.19], [-9.88, 9.29, 10.42], [-11.86, 10.93, 10.85], [-9.88, 8.16, 10.89], [-9.88, 7.03, 11.37], [-7.9, 10.72, 13.49], [-9.88, 6.83, 14.0], [0.0, 9.6, 14.0], [-11.86, 8.48, 14.5], [-9.88, 6.6, 16.6], [0.0, 8.24, 17.11], [-9.88, 11.01, 17.11], [-9.88, 9.89, 17.62], [-7.87, 8.03, 19.78], [-9.87, 9.69, 20.25], [-0.0, 6.9, 20.19], [-0.01, 5.76, 20.63], [-9.96, 9.53, 22.84], [-0.01, 5.61, 23.23], [-9.95, 8.31, 23.08], [-9.93, 7.12, 23.29], [-4.7, 1.87, 42.88], [-2.87, 0.79, 42.46], [-0.07, 0.43, 41.94], [-4.34, 2.48, 40.9], [-0.65, 3.81, 41.42], [-4.29, 4.44, 42.64], [-1.59, 9.44, 42.94], [-10.81, 4.55, 40.76], [-1.76, 10.49, 41.37], [-0.71, 9.26, 40.2], [-3.44, 9.73, 40.68], [-5.38, 6.46, 40.58], [-3.09, 4.85, 40.07], [-11.47, 4.12, 38.95], [-1.85, 0.72, 39.92], [-4.81, 8.4, 39.1], [-1.71, 3.0, 38.95], [-3.21, 7.31, 37.64], [-0.44, 7.25, 37.68], [-4.77, 10.41, 37.63], [-0.25, 1.78, 37.64], [-3.4, 1.72, 37.68], [-1.81, 4.87, 37.63], [-4.79, 0.97, 36.49], [-1.82, 6.5, 36.49], [-0.43, 5.69, 35.35], [-3.2, 5.75, 35.31], [-10.73, 2.59, 35.35], [-3.39, 0.15, 35.35], [-0.24, 0.21, 35.31], [-1.84, 8.12, 35.35], [-10.71, 4.65, 33.99], [-1.82, 10.19, 33.99], [-3.21, 3.62, 32.64], [-0.44, 3.56, 32.68], [-10.7, 6.72, 32.63], [-0.25, 9.15, 32.64], [-3.4, 9.1, 32.68], [-1.81, 1.19, 32.63], [-4.79, 8.34, 31.49], [-1.82, 2.81, 31.49], [-0.43, 2.0, 30.35], [-3.2, 2.06, 30.3], [-4.8, 9.97, 30.35], [-3.39, 7.53, 30.35], [-0.24, 7.59, 30.3], [-1.84, 4.43, 30.35], [-4.82, 0.73, 29.01], [-1.78, 6.31, 28.94], [-3.56, 9.86, 28.22], [-1.08, 0.01, 28.38], [-3.13, 3.9, 28.2], [-10.99, 6.59, 26.76], [-3.53, 6.25, 27.05], [-1.25, 8.34, 27.64], [-10.64, 4.69, 26.84], [-2.06, 9.98, 26.98], [-0.58, 10.61, 25.81], [-3.07, 9.2, 25.52], [-5.72, 5.15, 25.56], [-3.32, 3.94, 25.52], [-0.19, 4.37, 25.39], [-3.0, 0.63, 26.37], [-1.64, 2.48, 26.18], [-10.62, 1.87, 42.88], [-8.8, 0.79, 42.46], [-6.0, 0.43, 41.94], [-10.27, 2.48, 40.9], [-6.58, 3.81, 41.42], [-10.22, 4.44, 42.64], [-7.52, 9.44, 42.94], [-4.88, 4.55, 40.76], [-7.69, 10.49, 41.37], [-6.64, 9.26, 40.2], [-9.37, 9.73, 40.68], [-11.3, 6.46, 40.58], [-9.02, 4.85, 40.07], [-5.54, 4.12, 38.95], [-7.77, 0.72, 39.92], [-10.74, 8.4, 39.1], [-7.64, 3.0, 38.95], [-9.14, 7.31, 37.64], [-6.37, 7.25, 37.68], [-10.7, 10.41, 37.63], [-6.18, 1.78, 37.64], [-9.33, 1.72, 37.68], [-7.74, 4.87, 37.63], [-10.71, 0.97, 36.49], [-7.75, 6.5, 36.49], [-6.36, 5.69, 35.35], [-9.13, 5.75, 35.31], [-4.8, 2.59, 35.35], [-9.32, 0.15, 35.35], [-6.17, 0.21, 35.31], [-7.77, 8.12, 35.35], [-4.79, 4.65, 33.99], [-7.75, 10.19, 33.99], [-9.14, 3.62, 32.64], [-6.37, 3.56, 32.68], [-4.77, 6.72, 32.63], [-6.18, 9.15, 32.64], [-9.33, 9.1, 32.68], [-7.74, 1.19, 32.63], [-10.71, 8.34, 31.49], [-7.75, 2.81, 31.49], [-6.36, 2.0, 30.35], [-9.13, 2.06, 30.3], [-10.73, 9.97, 30.35], [-9.32, 7.53, 30.35], [-6.17, 7.59, 30.3], [-7.77, 4.43, 30.35], [-10.86, 0.84, 29.12], [-7.66, 6.46, 28.98], [-8.62, 8.84, 27.81], [-6.61, 10.68, 28.2], [-0.22, 4.58, 28.22], [-5.74, 5.21, 28.52], [-9.19, 4.72, 28.16], [-6.14, 7.85, 27.38], [-4.57, 4.57, 27.05], [-7.11, 9.41, 26.71], [-5.65, 10.26, 25.69], [-7.78, 8.61, 25.05], [-9.23, 4.8, 25.41], [-10.6, 2.69, 26.91], [-5.36, 2.77, 27.09], [-8.19, 11.02, 25.96], [-7.9, 2.17, 25.7]], "relaxed_positions_A": [[-3.95, 2.3, 7.46], [-5.93, 3.84, 7.85], [-7.9, 1.14, 7.81], [-7.9, 11.02, 8.19], [-5.93, 3.76, 10.42], [-7.9, 5.4, 10.85], [-5.93, 2.62, 10.89], [-5.93, 1.5, 11.37], [-3.95, 5.19, 13.49], [-5.93, 1.3, 14.0], [-7.9, 4.07, 14.0], [-7.9, 2.94, 14.5], [-5.93, 1.07, 16.6], [-7.9, 2.71, 17.11], [-5.93, 5.48, 17.11], [-5.93, 4.35, 17.62], [-3.9, 2.44, 19.72], [-5.88, 4.11, 20.23], [-7.89, 1.34, 20.28], [-7.9, 0.23, 20.82], [-5.81, 3.72, 22.83], [-7.86, 10.72, 23.34], [-6.12, 2.75, 23.49], [-6.44, 1.76, 24.18], [-3.95, 7.83, 7.46], [-5.93, 9.38, 7.85], [-7.9, 6.67, 7.81], [-7.9, 5.49, 8.19], [-5.93, 9.29, 10.42], [-7.9, 10.93, 10.85], [-5.93, 8.16, 10.89], [-5.93, 7.03, 11.37], [-3.95, 10.72, 13.49], [-5.93, 6.83, 14.0], [-7.9, 9.6, 14.0], [-7.9, 8.48, 14.5], [-5.93, 6.6, 16.6], [-7.9, 8.24, 17.11], [-5.93, 11.01, 17.11], [-5.93, 9.89, 17.62], [-3.91, 8.03, 19.75], [-5.86, 9.71, 20.22], [-7.84, 6.87, 20.26], [-7.82, 5.73, 20.73], [-5.77, 9.46, 22.75], [-7.81, 5.59, 23.41], [-5.79, 8.25, 23.02], [-5.83, 7.06, 23.27], [-11.85, 2.3, 7.46], [-1.97, 3.84, 7.85], [-3.95, 1.14, 7.81], [-3.95, 11.02, 8.19], [-1.98, 3.76, 10.42], [-3.95, 5.4, 10.85], [-1.98, 2.62, 10.89], [-1.98, 1.5, 11.37], [0.0, 5.19, 13.49], [-1.98, 1.3, 14.0], [-3.95, 4.07, 14.0], [-3.95, 2.94, 14.5], [-1.98, 1.07, 16.6], [-3.95, 2.71, 17.11], [-1.98, 5.48, 17.11], [-1.98, 4.35, 17.62], [0.04, 2.51, 19.7], [-1.95, 4.17, 20.15], [-3.91, 1.39, 20.37], [-3.93, 0.34, 21.0], [-1.9, 3.87, 22.71], [-3.95, 10.91, 23.68], [-1.91, 2.84, 23.33], [-1.91, 1.8, 24.04], [-11.85, 7.83, 7.46], [-1.97, 9.38, 7.85], [-3.95, 6.67, 7.81], [-3.95, 5.49, 8.19], [-1.98, 9.29, 10.42], [-3.95, 10.93, 10.85], [-1.98, 8.16, 10.89], [-1.98, 7.03, 11.37], [0.0, 10.72, 13.49], [-1.98, 6.83, 14.0], [-3.95, 9.6, 14.0], [-3.95, 8.48, 14.5], [-1.98, 6.6, 16.6], [-3.95, 8.24, 17.11], [-1.98, 11.01, 17.11], [-1.98, 9.89, 17.62], [-11.87, 8.04, 19.74], [-1.97, 9.73, 20.28], [-3.92, 6.89, 20.23], [-3.92, 5.76, 20.71], [-1.86, 9.62, 22.87], [-3.86, 5.62, 23.35], [-1.87, 8.39, 23.09], [-1.9, 7.19, 23.27], [-7.9, 2.3, 7.46], [-9.88, 3.84, 7.85], [-11.85, 1.14, 7.81], [-11.85, 11.02, 8.19], [-9.88, 3.76, 10.42], [-11.86, 5.4, 10.85], [-9.88, 2.62, 10.89], [-9.88, 1.5, 11.37], [-7.9, 5.19, 13.49], [-9.88, 1.3, 14.0], [0.0, 4.07, 14.0], [-11.86, 2.94, 14.5], [-9.88, 1.07, 16.6], [0.0, 2.71, 17.11], [-9.88, 5.48, 17.11], [-9.88, 4.35, 17.62], [-7.87, 2.44, 19.73], [-9.82, 4.16, 20.2], [-11.81, 1.41, 20.25], [-11.81, 0.31, 20.8], [-9.85, 3.75, 22.79], [-11.77, 0.1, 23.37], [-9.67, 2.76, 23.45], [-9.48, 1.74, 24.17], [-7.9, 7.83, 7.46], [-9.88, 9.38, 7.85], [-11.85, 6.67, 7.81], [-11.85, 5.49, 8.19], [-9.88, 9.29, 10.42], [-11.86, 10.93, 10.85], [-9.88, 8.16, 10.89], [-9.88, 7.03, 11.37], [-7.9, 10.72, 13.49], [-9.88, 6.83, 14.0], [0.0, 9.6, 14.0], [-11.86, 8.48, 14.5], [-9.88, 6.6, 16.6], [0.0, 8.24, 17.11], [-9.88, 11.01, 17.11], [-9.88, 9.89, 17.62], [-7.86, 8.0, 19.78], [-9.88, 9.65, 20.22], [0.01, 6.9, 20.19], [0.04, 5.75, 20.63], [-10.0, 9.52, 22.83], [0.09, 5.67, 23.24], [-9.88, 8.29, 22.98], [-9.74, 7.1, 23.09], [-4.8, 1.92, 42.73], [-2.98, 0.84, 42.32], [-0.18, 0.48, 41.79], [-4.45, 2.54, 40.75], [-0.76, 3.86, 41.28], [-4.39, 4.49, 42.5], [-1.69, 9.49, 42.8], [-10.91, 4.6, 40.62], [-1.87, 10.54, 41.23], [-0.82, 9.32, 40.06], [-3.55, 9.78, 40.54], [-5.48, 6.51, 40.43], [-3.2, 4.9, 39.92], [-11.58, 4.17, 38.81], [-1.95, 0.77, 39.77], [-4.92, 8.45, 38.96], [-1.82, 3.06, 38.81], [-3.32, 7.36, 37.5], [-0.54, 7.3, 37.54], [-4.88, 10.46, 37.49], [-0.36, 1.83, 37.5], [-3.51, 1.77, 37.54], [-1.91, 4.93, 37.49], [-4.89, 1.02, 36.35], [-1.93, 6.55, 36.35], [-0.53, 5.74, 35.2], [-3.31, 5.8, 35.16], [-10.84, 2.64, 35.21], [-3.5, 0.21, 35.2], [-0.34, 0.26, 35.16], [-1.94, 8.18, 35.21], [-10.82, 4.71, 33.85], [-1.93, 10.24, 33.85], [-3.32, 3.67, 32.5], [-0.54, 3.62, 32.53], [-10.81, 6.77, 32.49], [-0.36, 9.21, 32.5], [-3.51, 9.15, 32.53], [-1.91, 1.24, 32.49], [-4.89, 8.39, 31.35], [-1.93, 2.86, 31.35], [-0.53, 2.05, 30.2], [-3.31, 2.11, 30.16], [-4.91, 10.02, 30.21], [-3.5, 7.58, 30.2], [-0.34, 7.64, 30.16], [-1.94, 4.49, 30.21], [-4.93, 0.76, 28.86], [-1.98, 6.36, 28.82], [-3.54, 9.81, 28.16], [-1.14, 0.03, 28.33], [-3.24, 4.51, 27.97], [-11.24, 6.39, 25.73], [-4.03, 6.17, 25.97], [-1.16, 8.36, 27.45], [-10.79, 4.75, 26.66], [-2.07, 9.98, 26.9], [-0.63, 10.74, 25.78], [-3.07, 9.21, 25.44], [-6.36, 4.73, 25.57], [-3.62, 3.66, 25.41], [-0.07, 3.93, 25.21], [-3.11, 0.61, 26.33], [-1.83, 2.42, 26.08], [-10.73, 1.92, 42.73], [-8.91, 0.84, 42.32], [-6.1, 0.48, 41.79], [-10.38, 2.54, 40.75], [-6.68, 3.86, 41.28], [-10.32, 4.49, 42.5], [-7.62, 9.49, 42.8], [-4.98, 4.6, 40.62], [-7.8, 10.54, 41.23], [-6.74, 9.32, 40.06], [-9.47, 9.78, 40.54], [-11.41, 6.51, 40.43], [-9.13, 4.9, 39.92], [-5.65, 4.17, 38.81], [-7.88, 0.77, 39.77], [-10.84, 8.45, 38.96], [-7.75, 3.06, 38.81], [-9.25, 7.36, 37.5], [-6.47, 7.3, 37.54], [-10.81, 10.46, 37.49], [-6.28, 1.83, 37.5], [-9.44, 1.77, 37.54], [-7.84, 4.93, 37.49], [-10.82, 1.02, 36.35], [-7.86, 6.55, 36.35], [-6.46, 5.74, 35.2], [-9.24, 5.8, 35.16], [-4.91, 2.64, 35.21], [-9.43, 0.21, 35.2], [-6.27, 0.26, 35.16], [-7.87, 8.18, 35.21], [-4.89, 4.71, 33.85], [-7.86, 10.24, 33.85], [-9.25, 3.67, 32.5], [-6.47, 3.62, 32.53], [-4.88, 6.77, 32.49], [-6.28, 9.21, 32.5], [-9.44, 9.15, 32.53], [-7.84, 1.24, 32.49], [-10.82, 8.39, 31.35], [-7.86, 2.86, 31.35], [-6.46, 2.05, 30.2], [-9.24, 2.11, 30.16], [-10.84, 10.02, 30.21], [-9.43, 7.58, 30.2], [-6.27, 7.64, 30.16], [-7.87, 4.49, 30.21], [-10.95, 0.91, 28.94], [-7.78, 6.6, 28.83], [-8.6, 8.75, 27.74], [-6.74, 10.69, 28.21], [-0.58, 4.95, 27.77], [-5.79, 5.35, 28.32], [-9.84, 5.52, 28.17], [-6.12, 7.92, 27.36], [-4.83, 4.59, 26.79], [-7.11, 9.44, 26.66], [-5.63, 10.35, 25.77], [-7.74, 8.62, 25.01], [-9.14, 4.62, 25.58], [-10.66, 2.92, 27.41], [-5.3, 2.76, 27.31], [-8.25, 10.98, 25.94], [-7.95, 2.15, 25.73]], "largest_force_eV_per_A": 0.052}, "notes_on_the_results": {"warnings": ["SnF₃'s bare levels, and so the dipole, are those of its partly filled plane, and may be far from a real surface's. So may the line-up, where the crystals hardly bond.", "The joined cell has rearranged, moving an atom of F in SnF₃ by 2.7 Å, and another search could end elsewhere.", "Alone, the slab of SnF₃ has rearranged, moving an atom of F by 2.2 Å. Its bare levels are that slab's, and the work is measured against it.", "In the joined cell, through much of the slab of SnF₃, some distances between neighbours have changed by about 0.6 Å beyond any strain, so it may no longer have the structure that is named."]}, "run_times": ["structure search with the learned potential PET-MAD and D3 (272 atoms): 1,009 s on 16 vCPUs (AMD EPYC).", "r²SCAN+rVV10 potentials and edges of a bulk crystal in our DFT code, 2 runs (4 to 8 atoms): 5 to 8 s each on 16 vCPUs (AMD EPYC).", "HSE06 band edges of a bulk crystal in our DFT code, 2 runs (4 to 8 atoms): 6 to 7 s each on 16 vCPUs (AMD EPYC).", "r²SCAN+rVV10 relaxation of a slab in our DFT code, 3 runs (128 to 272 atoms): 116 to 2,131 s each on 16 vCPUs (AMD EPYC).", "r²SCAN+rVV10 single point of a slab in our DFT code, 3 runs (128 to 272 atoms): 94 to 340 s each on 16 vCPUs (AMD EPYC, Intel Xeon)."]}